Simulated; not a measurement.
{"formula": "InTaF6", "space_group": "P1", "property": "band gap", "method": {"name": "HSE06, without phonons or spin–orbit coupling, but for the values that name the coupling", "program": "dft", "known_error": "We have no test on such crystals, and in our tests on other compounds of early transition metals HSE06 was usually wider than the measured gap, mostly an edge of absorption, by 0.4 to 1.0 eV."}, "notes": ["The change that spin–orbit coupling makes to the gap is from HSE06 made self-consistent with it.", "Coordinates of k are in the reciprocal axes of the conventional cell."], "values": {"band_gap_eV": 4.85, "gap_type": "indirect", "valence_top_at": "zone-boundary point k = (0.5, 0.5, −0.5)", "conduction_bottom_at": "zone-boundary point k = (0, 0.5, 0)", "least_direct_gap_eV": 4.9, "least_direct_gap_at": "zone-boundary point k = (0.5, 0.5, −0.5)", "band_gap_with_spin_orbit_eV": 4.76, "gap_type_with_spin_orbit": "direct, or nearly so", "least_direct_gap_with_spin_orbit_eV": 4.76}, "structure": {"cell": {"a": 5.101, "b": 5.101, "c": 5.106, "alpha": 95.93, "beta": 95.88, "gamma": 95.68}, "sites": [["In", "1a", 0, 0, 0], ["Ta", "1a", 0.5097, 0.5145, 0.4759], ["F", "1a", 0.1985, 0.3135, 0.5531], ["F", "1a", 0.3128, 0.6034, 0.1644], ["F", "1a", 0.4264, 0.8262, 0.6745], ["F", "1a", 0.597, 0.2031, 0.2762], ["F", "1a", 0.7113, 0.4345, 0.787], ["F", "1a", 0.8211, 0.7119, 0.3859]], "relaxed_in": "r²SCAN", "starting_structure": "a guess, made by putting other elements into another crystal's structure, and relaxing or resizing it with learned potentials"}, "ground_state": {"method": "r²SCAN", "program": "dft", "energy_above_hull_meV_per_atom": 0, "band_gap_eV": 4.08, "band_gap_with_spin_orbit_eV": 3.96, "magnetic_order": "none"}, "run_times": {"this_property": ["HSE06 single point with band energies, 2 runs (8 atoms): 15 s (36 k-points, bands at 2 k-points) and 19 s (40 k-points, bands at 4 k-points) on 16 vCPUs (AMD EPYC).", "HSE06+SOC single point with band energies (8 atoms, 36 k-points, bands at 2 k-points): 2.0 min on 16 vCPUs (AMD EPYC).", "Together these used 41 vCPU-minutes."]}}